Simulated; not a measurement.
{"material": "amorphous Si₆₂Ta₂₀Mg₁₈ oxynitride with 36% N", "family": "silicate, aluminate and oxynitride glasses", "design": {"Al": 0, "Mg": 18, "Sr": 0, "La": 0, "Y": 0, "Sc": 0, "Ta": 20, "Ti": 0, "nitrogen": 36}, "nominal_atomic_percent": {"Si": 23.6, "Ta": 7.61, "Mg": 6.85, "O": 39.64, "N": 22.3}, "method": "One small cell of this glass, which a learned potential quenched from the melt. r²SCAN in the DFT code relaxed the atoms without spin, in a cell whose volume the potential had set, and HSE06 was run on the result. A gap lies between a cell's highest filled and lowest empty levels at Γ, so tail and defect states count. The formation energy is from the elements' crystals and O₂ and N₂ molecules, with no correction. The quench is many orders of magnitude faster than any real melt's, and the glass has no hydrogen or pores, so a deposited film may be denser or lighter. This composition may crystallise, unmix or lose nitrogen when it is really melted.", "check_against_measurements": "None of these values has been checked against measurements.", "atoms_in_the_cell": {"Mg": 5, "N": 18, "O": 31, "Si": 19, "Ta": 6}, "shows_crystalline_order": false, "formation_energy_ev_per_atom": -2.148, "r2scan_gap_ev": 1.898, "hse06_gap_ev": 2.794, "relaxation": {"converged": true, "steps": 7, "energy_change_ev": -0.318, "largest_force_left_ev_per_angstrom": 0.036}, "structure_from_the_learned_potential": {"cubic_cell_side_angstrom": 10.145, "positions_angstrom": {"Mg": [[2.298, 9.926, 2.826], [9.631, 0.911, 2.675], [4.862, 5.114, 1.723], [9.795, 7.845, 2.835], [5.088, 0.474, 9.967]], "N": [[2.766, 4.444, 8.384], [7.09, 7.884, 0.999], [3.858, 6.938, 7.662], [0.037, 9.132, 7.014], [5.093, 3.354, 5.278], [6.531, 0.506, 1.257], [7.972, 4.26, 4.162], [7.668, 3.59, 7.181], [10.062, 4.254, 8.986], [8.624, 2.613, 1.983], [7.477, 8.15, 8.047], [6.024, 8.927, 3.415], [1.244, 0.127, 4.573], [9.385, 5.997, 6.945], [6.378, 2.89, 9.743], [5.012, 5.851, 9.947], [1.897, 5.582, 0.759], [2.401, 2.722, 5.091]], "O": [[6.012, 6.089, 3.162], [3.114, 4.087, 2.619], [4.477, 7.367, 4.895], [6.874, 1.347, 4.509], [5.86, 0.403, 7.935], [7.281, 9.508, 5.95], [4.804, 0.077, 5.574], [9.911, 7.986, 4.813], [3.256, 0.984, 0.077], [0.737, 0.907, 9.172], [8.634, 9.447, 2.567], [2.176, 7.931, 5.731], [2.638, 7.972, 9.956], [3.928, 7.099, 2.208], [3.08, 5.349, 5.717], [7.472, 6.817, 5.135], [1.651, 3.134, 0.529], [3.828, 0.994, 3.142], [5.495, 3.282, 2.44], [0.461, 1.656, 6.717], [3.857, 1.913, 7.356], [1.54, 8.066, 2.214], [8.698, 6.31, 2.743], [0.473, 4.306, 2.82], [9.894, 2.323, 4.258], [5.171, 4.465, 7.704], [1.14, 0.87, 1.669], [3.377, 9.549, 7.772], [8.46, 0.633, 8.079], [5.067, 8.602, 9.483], [7.473, 5.337, 8.883]], "Si": [[8.904, 4.788, 7.969], [3.665, 8.253, 8.728], [0.909, 8.927, 5.547], [7.112, 9.232, 2.015], [6.214, 9.991, 4.761], [2.476, 7.175, 1.239], [4.133, 5.476, 8.578], [1.438, 4.522, 9.449], [7.289, 9.766, 7.611], [1.731, 1.374, 0.253], [4.41, 0.446, 7.101], [1.013, 1.689, 5.18], [7.587, 5.923, 3.781], [6.563, 3.948, 8.484], [1.713, 4.27, 1.819], [5.085, 7.458, 3.415], [3.37, 6.91, 5.999], [10.088, 0.516, 7.784], [9.25, 3.517, 3.247]], "Ta": [[8.723, 7.59, 6.426], [6.524, 7.184, 9.595], [3.419, 3.61, 6.533], [3.967, 2.691, 3.723], [6.827, 2.36, 1.338], [6.992, 3.085, 5.384]]}}, "structure_relaxed_by_dft": {"cubic_cell_side_angstrom": 10.145, "positions_angstrom": {"Mg": [[2.251, 9.921, 2.835], [9.604, 0.914, 2.614], [4.876, 5.11, 1.716], [9.791, 7.822, 2.867], [5.12, 0.661, 9.902]], "N": [[2.764, 4.438, 8.388], [7.06, 7.85, 1.002], [3.894, 6.94, 7.694], [0.08, 9.142, 7.047], [5.069, 3.366, 5.286], [6.515, 0.502, 1.276], [7.971, 4.246, 4.185], [7.644, 3.549, 7.158], [10.04, 4.227, 8.97], [8.622, 2.634, 1.975], [7.509, 8.138, 8.058], [6.045, 8.91, 3.416], [1.245, 0.109, 4.588], [9.335, 5.971, 6.945], [6.275, 2.837, 9.727], [4.989, 5.871, 9.985], [1.86, 5.625, 0.745], [2.415, 2.724, 5.063]], "O": [[6.01, 6.068, 3.158], [3.13, 4.108, 2.551], [4.503, 7.356, 4.915], [6.87, 1.338, 4.515], [5.885, 0.399, 7.906], [7.317, 9.507, 5.943], [4.813, 0.043, 5.56], [9.921, 7.969, 4.831], [3.267, 1.058, 0.079], [0.759, 0.93, 9.17], [8.635, 9.417, 2.558], [2.188, 7.915, 5.736], [2.676, 8.012, 9.98], [3.925, 7.12, 2.225], [3.109, 5.343, 5.751], [7.452, 6.824, 5.123], [1.628, 3.172, 0.511], [3.765, 1.041, 3.136], [5.525, 3.258, 2.461], [0.47, 1.683, 6.722], [3.847, 1.881, 7.333], [1.532, 8.077, 2.21], [8.685, 6.297, 2.736], [0.499, 4.294, 2.841], [9.895, 2.299, 4.248], [5.155, 4.46, 7.709], [1.142, 0.887, 1.661], [3.4, 9.543, 7.78], [8.472, 0.663, 8.082], [5.104, 8.671, 9.492], [7.458, 5.284, 8.891]], "Si": [[8.872, 4.753, 7.965], [3.709, 8.272, 8.754], [0.905, 8.913, 5.578], [7.114, 9.222, 2.0], [6.243, 9.962, 4.78], [2.476, 7.196, 1.239], [4.131, 5.461, 8.613], [1.414, 4.513, 9.427], [7.329, 9.758, 7.607], [1.735, 1.391, 0.247], [4.436, 0.423, 7.085], [1.01, 1.668, 5.181], [7.595, 5.922, 3.794], [6.541, 3.907, 8.487], [1.702, 4.299, 1.791], [5.099, 7.447, 3.427], [3.389, 6.914, 6.025], [10.104, 0.52, 7.791], [9.263, 3.506, 3.248]], "Ta": [[8.709, 7.568, 6.437], [6.481, 7.209, 9.581], [3.396, 3.601, 6.542], [3.963, 2.721, 3.677], [6.848, 2.351, 1.332], [6.964, 3.086, 5.378]]}}, "run_times": ["a learned potential's quench at 7 K/ps in LAMMPS, 4 melts to a run, 4 runs (397 to 401 atoms): 3,838 to 3,913 s each on 4 vCPUs (AMD EPYC).", "a learned potential's quench of 6 small cells in LAMMPS (81 atoms): 254 s on 4 vCPUs (AMD EPYC).", "r²SCAN relaxation, 6 runs (79 to 81 atoms): 20 to 125 s each on 16 vCPUs (AMD EPYC, Intel Xeon).", "r²SCAN single point, 6 runs (79 to 81 atoms): 9 to 13 s each on 16 vCPUs (AMD EPYC, Intel Xeon).", "HSE06 single point, 6 runs (79 to 81 atoms): 28 to 44 s each on 16 vCPUs (Intel Xeon)."]}